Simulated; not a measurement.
{"material": "R3m InSe(0001) on P-4m2 AlGaAs₂(100) [zincblende (110)]", "family": "junctions of semiconductors and insulators", "design": {"substrate": "AlGaAs2", "film": "InSe R3m", "fit": 1}, "method": "One abrupt interface between two stoichiometric slabs in vacuum, at 0 K, with the film strained to the substrate. Indices are on the axes of each space group's standard setting. Each crystal was relaxed beforehand in r²SCAN+rVV10 in VASP. The learned potential PET-MAD ranked its faces and endings, and with D3 chose the arrangement, and but for magnetic metals and some other magnets set the film's thinning and inner displacements and each slab's far face, which DFT holds as they are. r²SCAN+rVV10 in our DFT code (PAW, 480 eV, dipole correction) relaxed up to 6 Å on each side of the interface, and the same atoms of each slab alone, for up to three pairs of endings. The values are those of the pair with the highest work of separation less the cost of its two cuts, which is the potential's less what the bare slabs gain in DFT. Band edges are those of the unstrained bulk crystals in HSE06, plus any spin–orbit shift from r²SCAN in VASP, lined up by the atoms' potentials in each slab's middle, and followed to the interface along any field there.", "check_against_measurements": {"summary": "The valence offsets were compared with published measurements on 103 pairs, whatever face was measured, and the conduction offsets on 40, many of them derived from measured gaps. They were 0.91 and 0.93 eV off (root mean square). Half of the valence offsets were within 0.38 eV, but 19 missed by over 1 eV, and the worst by 3.9 eV. Sorted afterwards, those with a face that is said to be made neutral by a partly filled plane, or with a warning of a field, did no better than predicting no change, and those with a gap of over 6 eV were about 1.2 eV off. The work and the dipole are unchecked. About a fifth of the library was added after this comparison: most of its magnets, ordered alloys and semimetals, every crystal of over 24 atoms, and those with Pr, Nd or a noble gas.", "properties": {"valence offset": {"bar": "missed, with a mean error in a change of 0.92 eV, against a bar of 0.35 and 1.76 for predicting no change", "least_change_taken_as_resolved": "0.95 eV"}, "conduction offset": {"bar": "missed, with a mean error in a change of 0.70 eV, against a bar of 0.35 and 1.42 for predicting no change", "least_change_taken_as_resolved": "0.95 eV"}}}, "known_limit": "Our DFT code often warns that a k-mesh, which is shifted off Γ, lacks the crystal's symmetry. For 107 bulk crystals with that warning, the HSE06 gaps were within 0.1 eV of VASP's. Its effect on the slabs is untested.", "warnings": ["Under this face, AlGaAs₂'s ordered cell has planes with unlike shares of Ga and Al, where a random alloy's are alike. So its bare levels and the values belong to this ordering and ending, and needn't be the alloy's.", "AlGaAs₂ is a small ordered cell, which stands for a crystal whose mixed atoms are usually disordered. Its gap and band edges may differ from a random one's by a few tenths of an eV.", "Nothing tests how far the two crystals would react in time, or whether this interface could be grown. Other faces, endings or oxygen contents can give very different values."], "substrate": {"formula": "AlGaAs2", "space_group": "P-4m2", "lattice_lengths_A": [3.996, 3.996, 5.672], "face": "(100)", "cells_in_the_ending": 1, "outer_planes_before_relaxing": "AlAs, GaAs at 2.0 Å", "on_the_relaxed_bare_face": "each element's outermost atom lies at a depth of 0.0 Å for As, 0.7 Å for Al and 2.1 Å for Ga", "hse06_gap_eV": 1.75, "r2scan_rvv10_gap_without_spin_orbit_coupling_eV": 1.46, "spin_orbit_coupling_included": true, "bare_ionisation_energy_eV": 5.41, "bare_electron_affinity_eV": 3.66}, "film": {"formula": "InSe", "space_group": "R3m", "lattice_lengths_A": [4.022, 4.022, 25.297], "face": "(0001)", "cells_in_the_ending": 1, "outer_planes_before_relaxing": "Se, In at 1.3 Å", "on_the_relaxed_bare_face": "each element's outermost atom lies at a depth of 0.0 Å for Se and 1.3 Å for In", "note": "The lattice lengths are the unstrained crystal's, and the bare levels the strained film's.", "hse06_gap_eV": 1.12, "r2scan_rvv10_gap_without_spin_orbit_coupling_eV": 0.8, "spin_orbit_coupling_included": true, "bare_ionisation_energy_eV": 5.65, "bare_electron_affinity_eV": 4.53}, "fit": "10 cells of InSe(0001) on 6 of AlGaAs₂(100), with [10-10] along [011], in 136.0 Å² and 264 atoms; the film is strained by −0.4% and −2.5% in the plane and +1.2% along its normal", "values": {"valence_offset_eV": -0.25, "conduction_offset_eV": -0.87, "work_of_separation_J_per_m2": 0.2, "shortest_distance_across_A": 3.48, "interface_dipole_eV": -0.0, "alignment": "staggered (type II), with the lower conduction edge in InSe and the higher valence edge in AlGaAs₂"}, "standard_errors": {"valence_offset_eV": 0.07, "conduction_offset_eV": 0.07, "interface_dipole_eV": 0.02, "shortest_distance_across_A": 0.01}, "definitions": {"valence_offset_eV": "The film's valence edge less the substrate's.", "conduction_offset_eV": "The film's conduction edge less the substrate's.", "work_of_separation_J_per_m2": "The energy to part the interface into two relaxed slabs, with the film still strained.", "shortest_distance_across_A": "The shortest distance between an atom of the substrate and one of the film.", "interface_dipole_eV": "How far joining raises the film's levels against the substrate's, from where a common vacuum level puts them.", "standard_errors": "Rough allowances for tied endings, a field in a slab, charge in r²SCAN's bands or a semimetal's gap on the k-mesh. They aren't statistical, and leave out the method's own error."}, "search": ["the learned potential PET-MAD, with D3's dispersion, relaxed 32 placings of 2 pairs of endings, and has a work of separation of 0.18 J/m² for this one", "AlGaAs₂ ends, before relaxing and in one cell of its face, in AlAs, GaAs at 2.0 Å", "InSe ends, before relaxing and in one cell of its face, in Se, In at 1.3 Å", "AlGaAs₂'s indices are on its ordered cell's axes, and its (100) is the (110) face of its parent zincblende"], "other_endings": ["in the same DFT with AlGaAs₂ ending in GaAs, AlAs at 2.0 Å, which ranks 0.01 J/m² behind: valence offset −0.10 eV, conduction offset −0.73 eV, dipole +0.04 eV and work of separation 0.19 J/m², with a bare ionisation energy of 5.51 eV for AlGaAs₂ and Se–As nearest across (its joined cell's furthest atom, of Ga, moved 0.62 Å)", "another pair of endings ties with the first, in this ranking or in the potential's alone, so its values could have come first"], "bonding": "shortest distance across 3.48 Å (Se–As, the film's atom first); contacts within 1.17 times their covalent radii and 0.7 Å of both atoms' shortest: none", "structure": {"cell_A": [[3.996, 5.672, 0.0], [-15.984, 11.344, 0.0], [0.0, 0.0, 61.44]], "symbols": "Ga As Al As Ga As Al As Ga As Al As Ga As Al As Ga As Al As Ga As Al As Ga As Al As Ga As Al As Ga As Al As Ga As Al As Ga As Al As Ga As Al As Ga As Al As Ga As Al As Ga As Al As Ga As Al As Ga As Al As Ga As Al As Ga As Al As Ga As Al As Ga As Al As Ga As Al As Ga As Al As Ga As Al As Ga As Al As Ga As Al As Ga As Al As Ga As Al As Ga As Al As Ga As Al As Ga As Al As Ga As Al As Ga As Al As Ga As Al As Ga As Al As Ga As Al As Se In In Se Se In In Se Se In In Se Se In In Se Se In In Se Se In In Se Se In In Se Se In In Se Se In In Se Se In In Se Se In In Se Se In In Se Se In In Se Se In In Se Se In In Se Se In In Se Se In In Se Se In In Se Se In In Se Se In In Se Se In In Se Se In In Se Se In In Se Se In In Se Se In In Se Se In In Se Se In In Se Se In In Se Se In In Se Se In In Se", "substrate_atoms": 144, "positions_from_the_learned_potential_A": [[-11.99, 10.93, 7.34], [-9.99, 15.43, 6.64], [-9.99, 14.19, 8.78], [-11.99, 12.78, 8.89], [-11.98, 11.33, 10.89], [-9.99, 15.56, 10.85], [-9.99, 14.18, 12.87], [-11.99, 12.76, 12.87], [-11.99, 11.34, 14.87], [-9.99, 15.59, 14.87], [-9.99, 14.18, 16.87], [-11.99, 12.76, 16.87], [-11.99, 11.34, 18.86], [-9.99, 15.59, 18.86], [-9.99, 14.18, 20.86], [-11.99, 12.76, 20.86], [-11.99, 11.34, 22.86], [-9.99, 15.59, 22.86], [-9.99, 14.17, 24.84], [-11.99, 12.75, 24.86], [-12.0, 11.36, 26.92], [-10.01, 15.6, 26.84], [-10.0, 13.77, 28.42], [-12.0, 12.56, 29.08], [-4.0, 10.93, 7.34], [-6.0, 9.75, 6.64], [-5.99, 8.52, 8.78], [-7.99, 7.1, 8.89], [-3.99, 11.33, 10.89], [-5.99, 9.89, 10.85], [-5.99, 8.51, 12.87], [-7.99, 7.09, 12.87], [-7.99, 5.67, 14.87], [-5.99, 9.92, 14.87], [-5.99, 8.51, 16.87], [-7.99, 7.09, 16.87], [-7.99, 5.67, 18.86], [-5.99, 9.92, 18.86], [-5.99, 8.51, 20.86], [-7.99, 7.09, 20.86], [-7.99, 5.67, 22.86], [-5.99, 9.92, 22.86], [-5.99, 8.5, 24.85], [-7.99, 7.08, 24.86], [-7.98, 5.7, 26.92], [-5.99, 9.94, 26.85], [-5.98, 8.11, 28.44], [-7.97, 6.91, 29.07], [-7.99, 10.93, 7.34], [-9.99, 9.75, 6.64], [-9.99, 8.52, 8.78], [-7.99, 12.78, 8.89], [-7.99, 11.33, 10.89], [-9.99, 9.89, 10.85], [-9.99, 8.51, 12.87], [-7.99, 12.76, 12.87], [-7.99, 11.34, 14.87], [-9.99, 9.92, 14.87], [-9.99, 8.51, 16.87], [-7.99, 12.76, 16.87], [-7.99, 11.34, 18.86], [-9.99, 9.92, 18.86], [-9.99, 8.51, 20.86], [-7.99, 12.76, 20.86], [-7.99, 11.34, 22.86], [-9.99, 9.92, 22.86], [-9.99, 8.5, 24.84], [-7.99, 12.75, 24.87], [-7.98, 11.38, 26.94], [-9.98, 9.94, 26.84], [-9.97, 8.11, 28.42], [-7.98, 12.62, 29.08], [-4.0, 5.25, 7.34], [-2.0, 9.75, 6.64], [-2.0, 8.52, 8.78], [-4.0, 7.1, 8.89], [-3.99, 5.65, 10.89], [-2.0, 9.89, 10.85], [-2.0, 8.51, 12.87], [-4.0, 7.09, 12.87], [-4.0, 5.67, 14.87], [-2.0, 9.92, 14.87], [-2.0, 8.51, 16.87], [-4.0, 7.09, 16.87], [-4.0, 5.67, 18.86], [-2.0, 9.92, 18.86], [-2.0, 8.51, 20.86], [-4.0, 7.09, 20.86], [-4.0, 5.67, 22.86], [-2.0, 9.92, 22.86], [-1.99, 8.5, 24.84], [-4.0, 7.08, 24.87], [-4.0, 5.7, 26.94], [-5.99, 4.25, 26.85], [-2.0, 8.1, 28.44], [-3.99, 6.91, 29.1], [-11.99, 16.6, 7.34], [1.99, 4.08, 6.64], [2.0, 2.85, 8.78], [-0.0, 1.43, 8.89], [-11.98, 17.0, 10.89], [2.0, 4.22, 10.85], [2.0, 2.84, 12.87], [-0.0, 1.42, 12.87], [0.0, 0.0, 14.87], [2.0, 4.25, 14.87], [2.0, 2.84, 16.87], [-0.0, 1.42, 16.87], [0.0, 0.0, 18.86], [2.0, 4.25, 18.86], [2.0, 2.84, 20.86], [-0.0, 1.42, 20.86], [0.0, 0.0, 22.86], [2.0, 4.25, 22.86], [-13.99, 14.17, 24.84], [-0.01, 1.41, 24.86], [-0.01, 0.03, 26.92], [1.99, 4.25, 26.85], [-13.99, 13.77, 28.43], [-0.02, 1.25, 29.06], [-0.0, 5.25, 7.34], [-2.0, 4.08, 6.64], [-2.0, 2.85, 8.78], [-0.0, 7.1, 8.89], [0.0, 5.65, 10.89], [-2.0, 4.22, 10.85], [-2.0, 2.84, 12.87], [-0.0, 7.09, 12.87], [-0.0, 5.67, 14.87], [-2.0, 4.25, 14.87], [-2.0, 2.84, 16.87], [-0.0, 7.09, 16.87], [-0.0, 5.67, 18.86], [-2.0, 4.25, 18.86], [-2.0, 2.84, 20.86], [-0.0, 7.09, 20.86], [-0.0, 5.67, 22.86], [-2.0, 4.25, 22.86], [-2.01, 2.83, 24.85], [-0.0, 7.07, 24.88], [-0.01, 5.69, 26.95], [-2.01, 4.26, 26.85], [-2.02, 2.44, 28.44], [-0.0, 6.9, 29.1], [-6.58, 7.11, 54.8], [-7.5, 9.21, 53.49], [-7.5, 9.2, 50.71], [-2.99, 8.81, 49.4], [-7.51, 9.2, 46.26], [-5.24, 9.02, 44.96], [-5.24, 9.01, 42.18], [-7.52, 9.19, 40.87], [-5.25, 9.01, 37.73], [-6.16, 11.09, 36.44], [-9.79, 9.39, 33.69], [-5.26, 9.0, 32.3], [-3.39, 4.84, 54.8], [-4.31, 6.94, 53.49], [-4.31, 6.93, 50.71], [0.21, 6.54, 49.4], [-4.31, 6.93, 46.26], [-2.04, 6.75, 44.96], [-2.04, 6.75, 42.18], [-4.32, 6.92, 40.87], [-2.05, 6.74, 37.73], [-2.97, 8.83, 36.43], [-6.57, 7.11, 33.62], [-2.04, 6.73, 32.34], [-2.99, 8.81, 54.8], [-3.91, 10.91, 53.49], [-3.91, 10.9, 50.71], [-3.39, 4.84, 49.4], [-3.92, 10.9, 46.26], [-5.64, 5.05, 44.96], [-5.64, 5.04, 42.18], [-3.92, 10.89, 40.87], [-5.65, 5.04, 37.73], [-6.56, 7.13, 36.42], [-6.19, 11.06, 33.65], [-5.65, 5.02, 32.3], [-0.19, 2.57, 54.8], [-1.11, 4.67, 53.49], [-1.11, 4.67, 50.71], [-12.58, 15.62, 49.4], [-1.12, 4.66, 46.26], [1.16, 4.48, 44.96], [1.15, 4.48, 42.18], [-1.12, 4.65, 40.87], [1.15, 4.47, 37.73], [0.23, 6.56, 36.42], [-3.38, 4.85, 33.63], [1.19, 4.47, 32.3], [0.21, 6.54, 54.8], [-0.71, 8.64, 53.49], [-0.71, 8.64, 50.71], [-0.19, 2.57, 49.4], [-0.72, 8.63, 46.26], [-2.44, 2.78, 44.96], [-2.44, 2.77, 42.18], [-0.72, 8.62, 40.87], [-2.45, 2.77, 37.73], [-3.37, 4.86, 36.43], [-2.98, 8.83, 33.63], [-2.42, 2.78, 32.32], [-12.98, 11.65, 54.8], [-13.9, 13.74, 53.49], [-13.9, 13.74, 50.71], [-9.38, 13.35, 49.4], [-13.9, 13.73, 46.26], [-11.63, 13.56, 44.96], [-11.63, 13.55, 42.18], [-13.91, 13.73, 40.87], [-11.64, 13.54, 37.73], [-12.56, 15.64, 36.45], [-0.14, 2.61, 33.64], [-11.62, 13.56, 32.39], [-12.58, 15.62, 54.8], [2.49, 6.37, 53.49], [2.49, 6.37, 50.71], [-12.98, 11.65, 49.4], [2.48, 6.36, 46.26], [-15.23, 11.85, 44.96], [-15.23, 11.85, 42.18], [2.47, 6.36, 40.87], [-15.24, 11.84, 37.73], [-0.17, 2.59, 36.43], [0.25, 6.56, 33.61], [-15.2, 11.83, 32.38], [-9.78, 9.38, 54.8], [-10.7, 11.47, 53.49], [-10.7, 11.47, 50.71], [-6.18, 11.08, 49.4], [-10.71, 11.46, 46.26], [-8.43, 11.29, 44.96], [-8.44, 11.28, 42.18], [-10.71, 11.46, 40.87], [-8.44, 11.27, 37.73], [-9.36, 13.37, 36.44], [-12.93, 11.65, 33.66], [-8.47, 11.24, 32.36], [-9.38, 13.35, 54.8], [-10.3, 15.44, 53.49], [-10.3, 15.44, 50.71], [-9.78, 9.38, 49.4], [-10.31, 15.43, 46.26], [-12.03, 9.59, 44.96], [-12.03, 9.58, 42.18], [-10.31, 15.43, 40.87], [-12.04, 9.57, 37.73], [-12.96, 11.66, 36.44], [-12.55, 15.65, 33.68], [-12.03, 9.56, 32.32], [-6.18, 11.08, 54.8], [-7.1, 13.18, 53.49], [-7.1, 13.17, 50.71], [-6.58, 7.11, 49.4], [-7.11, 13.17, 46.26], [-8.83, 7.32, 44.96], [-8.83, 7.31, 42.18], [-7.12, 13.16, 40.87], [-8.84, 7.3, 37.73], [-9.77, 9.4, 36.45], [-9.33, 13.36, 33.66], [-8.89, 7.3, 32.39]], "relaxed_positions_A": [[-11.99, 10.93, 7.34], [-9.99, 15.43, 6.64], [-9.99, 14.19, 8.78], [-11.99, 12.78, 8.89], [-11.98, 11.33, 10.89], [-9.99, 15.56, 10.85], [-9.99, 14.18, 12.87], [-11.99, 12.76, 12.87], [-11.99, 11.34, 14.87], [-9.99, 15.59, 14.87], [-9.99, 14.18, 16.87], [-11.99, 12.76, 16.87], [-11.99, 11.34, 18.86], [-9.99, 15.59, 18.86], [-9.99, 14.18, 20.86], [-11.99, 12.76, 20.86], [-11.99, 11.34, 22.86], [-9.99, 15.59, 22.86], [-9.99, 14.17, 24.85], [-11.99, 12.74, 24.87], [-11.99, 11.36, 26.92], [-10.0, 15.6, 26.85], [-10.0, 13.77, 28.44], [-11.99, 12.56, 29.07], [-4.0, 10.93, 7.34], [-6.0, 9.75, 6.64], [-5.99, 8.52, 8.78], [-7.99, 7.1, 8.89], [-3.99, 11.33, 10.89], [-5.99, 9.89, 10.85], [-5.99, 8.51, 12.87], [-7.99, 7.09, 12.87], [-7.99, 5.67, 14.87], [-5.99, 9.92, 14.87], [-5.99, 8.51, 16.87], [-7.99, 7.09, 16.87], [-7.99, 5.67, 18.86], [-5.99, 9.92, 18.86], [-5.99, 8.51, 20.86], [-7.99, 7.09, 20.86], [-7.99, 5.67, 22.86], [-5.99, 9.92, 22.86], [-5.99, 8.51, 24.85], [-7.99, 7.08, 24.87], [-7.98, 5.7, 26.92], [-5.99, 9.94, 26.86], [-5.98, 8.11, 28.46], [-7.98, 6.9, 29.07], [-7.99, 10.93, 7.34], [-9.99, 9.75, 6.64], [-9.99, 8.52, 8.78], [-7.99, 12.78, 8.89], [-7.99, 11.33, 10.89], [-9.99, 9.89, 10.85], [-9.99, 8.51, 12.87], [-7.99, 12.76, 12.87], [-7.99, 11.34, 14.87], [-9.99, 9.92, 14.87], [-9.99, 8.51, 16.87], [-7.99, 12.76, 16.87], [-7.99, 11.34, 18.86], [-9.99, 9.92, 18.86], [-9.99, 8.51, 20.86], [-7.99, 12.76, 20.86], [-7.99, 11.34, 22.86], [-9.99, 9.92, 22.86], [-9.99, 8.5, 24.85], [-7.99, 12.75, 24.87], [-7.98, 11.38, 26.94], [-9.98, 9.94, 26.85], [-9.97, 8.11, 28.43], [-7.98, 12.61, 29.08], [-4.0, 5.25, 7.34], [-2.0, 9.75, 6.64], [-2.0, 8.52, 8.78], [-4.0, 7.1, 8.89], [-3.99, 5.65, 10.89], [-2.0, 9.89, 10.85], [-2.0, 8.51, 12.87], [-4.0, 7.09, 12.87], [-4.0, 5.67, 14.87], [-2.0, 9.92, 14.87], [-2.0, 8.51, 16.87], [-4.0, 7.09, 16.87], [-4.0, 5.67, 18.86], [-2.0, 9.92, 18.86], [-2.0, 8.51, 20.86], [-4.0, 7.09, 20.86], [-4.0, 5.67, 22.86], [-2.0, 9.92, 22.86], [-1.99, 8.5, 24.85], [-4.0, 7.07, 24.88], [-4.0, 5.7, 26.94], [-5.99, 4.26, 26.86], [-2.0, 8.11, 28.46], [-3.99, 6.91, 29.1], [-11.99, 16.6, 7.34], [1.99, 4.08, 6.64], [2.0, 2.85, 8.78], [-0.0, 1.43, 8.89], [-11.98, 17.0, 10.89], [2.0, 4.22, 10.85], [2.0, 2.84, 12.87], [0.0, 1.42, 12.87], [0.0, 0.0, 14.87], [2.0, 4.25, 14.87], [2.0, 2.84, 16.87], [0.0, 1.42, 16.87], [0.0, 0.0, 18.86], [2.0, 4.25, 18.86], [2.0, 2.84, 20.86], [0.0, 1.42, 20.86], [0.0, 0.0, 22.86], [2.0, 4.25, 22.86], [-13.99, 14.18, 24.85], [-0.0, 1.4, 24.87], [-0.01, 0.03, 26.92], [1.99, 4.26, 26.86], [-13.99, 13.77, 28.44], [-0.02, 1.25, 29.06], [-0.0, 5.25, 7.34], [-2.0, 4.08, 6.64], [-2.0, 2.85, 8.78], [-0.0, 7.1, 8.89], [0.0, 5.65, 10.89], [-2.0, 4.22, 10.85], [-2.0, 2.84, 12.87], [0.0, 7.09, 12.87], [0.0, 5.67, 14.87], [-2.0, 4.25, 14.87], [-2.0, 2.84, 16.87], [0.0, 7.09, 16.87], [0.0, 5.67, 18.86], [-2.0, 4.25, 18.86], [-2.0, 2.84, 20.86], [0.0, 7.09, 20.86], [0.0, 5.67, 22.86], [-2.0, 4.25, 22.86], [-2.0, 2.83, 24.85], [-0.0, 7.07, 24.88], [-0.0, 5.7, 26.95], [-2.0, 4.27, 26.86], [-2.02, 2.44, 28.46], [-0.01, 6.91, 29.1], [-6.58, 7.11, 54.8], [-7.5, 9.2, 53.49], [-7.5, 9.2, 50.71], [-2.98, 8.81, 49.4], [-7.51, 9.19, 46.26], [-5.23, 9.01, 44.96], [-5.24, 9.01, 42.18], [-7.51, 9.19, 40.87], [-5.24, 9.0, 37.73], [-6.16, 11.09, 36.44], [-9.79, 9.39, 33.69], [-5.26, 9.0, 32.31], [-3.38, 4.84, 54.8], [-4.3, 6.93, 53.49], [-4.3, 6.93, 50.71], [0.21, 6.54, 49.4], [-4.31, 6.92, 46.26], [-2.04, 6.75, 44.96], [-2.04, 6.74, 42.18], [-4.32, 6.92, 40.87], [-2.05, 6.73, 37.73], [-2.97, 8.83, 36.43], [-6.57, 7.11, 33.63], [-2.04, 6.74, 32.35], [-2.98, 8.81, 54.8], [-3.9, 10.9, 53.49], [-3.9, 10.9, 50.71], [-3.38, 4.84, 49.4], [-3.91, 10.89, 46.26], [-5.63, 5.04, 44.96], [-5.63, 5.04, 42.18], [-3.92, 10.89, 40.87], [-5.64, 5.03, 37.73], [-6.56, 7.12, 36.42], [-6.19, 11.06, 33.66], [-5.65, 5.02, 32.31], [-0.19, 2.57, 54.8], [-1.11, 4.66, 53.49], [-1.11, 4.66, 50.71], [-12.57, 15.62, 49.4], [-1.11, 4.65, 46.26], [1.16, 4.48, 44.96], [1.16, 4.47, 42.18], [-1.12, 4.65, 40.87], [1.15, 4.46, 37.73], [0.24, 6.56, 36.42], [-3.38, 4.86, 33.63], [1.18, 4.46, 32.31], [0.21, 6.54, 54.8], [-0.71, 8.63, 53.49], [-0.71, 8.63, 50.71], [-0.19, 2.57, 49.4], [-0.72, 8.62, 46.26], [-2.44, 2.78, 44.96], [-2.44, 2.77, 42.18], [-0.72, 8.62, 40.87], [-2.45, 2.76, 37.73], [-3.37, 4.85, 36.43], [-2.98, 8.83, 33.64], [-2.42, 2.78, 32.32], [-12.97, 11.64, 54.8], [-13.89, 13.74, 53.49], [-13.89, 13.74, 50.71], [-9.38, 13.35, 49.4], [-13.9, 13.73, 46.26], [-11.63, 13.55, 44.96], [-11.63, 13.55, 42.18], [-13.91, 13.72, 40.87], [-11.64, 13.54, 37.73], [-12.56, 15.63, 36.45], [-0.14, 2.61, 33.64], [-11.62, 13.56, 32.4], [-12.57, 15.62, 54.8], [2.49, 6.37, 53.49], [2.49, 6.36, 50.71], [-12.97, 11.64, 49.4], [2.48, 6.35, 46.26], [-15.22, 11.85, 44.96], [-15.23, 11.85, 42.18], [2.48, 6.35, 40.87], [-15.23, 11.84, 37.73], [-0.17, 2.59, 36.43], [0.25, 6.56, 33.61], [-15.2, 11.84, 32.39], [-9.78, 9.38, 54.8], [-10.7, 11.47, 53.49], [-10.7, 11.47, 50.71], [-6.18, 11.08, 49.4], [-10.7, 11.46, 46.26], [-8.43, 11.28, 44.96], [-8.43, 11.28, 42.18], [-10.71, 11.46, 40.87], [-8.44, 11.27, 37.73], [-9.36, 13.37, 36.44], [-12.93, 11.65, 33.66], [-8.47, 11.24, 32.37], [-9.38, 13.35, 54.8], [-10.3, 15.44, 53.49], [-10.3, 15.44, 50.71], [-9.78, 9.38, 49.4], [-10.31, 15.43, 46.26], [-12.03, 9.58, 44.96], [-12.03, 9.58, 42.18], [-10.31, 15.43, 40.87], [-12.04, 9.57, 37.73], [-12.95, 11.66, 36.44], [-12.56, 15.65, 33.68], [-12.03, 9.57, 32.33], [-6.18, 11.08, 54.8], [-7.1, 13.17, 53.49], [-7.1, 13.17, 50.71], [-6.58, 7.11, 49.4], [-7.11, 13.16, 46.26], [-8.83, 7.31, 44.96], [-8.83, 7.31, 42.18], [-7.11, 13.16, 40.87], [-8.84, 7.3, 37.73], [-9.77, 9.4, 36.45], [-9.33, 13.37, 33.66], [-8.88, 7.3, 32.4]], "largest_force_eV_per_A": 0.011}, "run_times": ["structure search with the learned potential PET-MAD and D3 (264 atoms): 373 s on 16 vCPUs (Intel Xeon).", "r²SCAN+rVV10 potentials and edges of a bulk crystal in our DFT code, 2 runs (4 atoms): 7 to 8 s each on 16 vCPUs (Intel Xeon).", "HSE06 band edges of a bulk crystal in our DFT code, 2 runs (4 atoms): 9 to 13 s each on 16 vCPUs (AMD EPYC).", "r²SCAN+rVV10 relaxation of a slab in our DFT code, 5 runs (120 to 264 atoms): 140 to 2,115 s each on 16 vCPUs (Intel Xeon).", "r²SCAN+rVV10 single point of a slab in our DFT code, 2 runs (264 atoms): 476 to 613 s each on 60 vCPUs (Intel Xeon).", "r²SCAN+rVV10 single point of a slab in our DFT code, 3 runs (120 to 144 atoms): 208 to 306 s each on 16 vCPUs (Intel Xeon)."]}